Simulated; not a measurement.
{"formula": "Y2AuSb4", "space_group": "P-4m2", "property": "plasma frequency and Fermi velocity", "method": {"name": "r²SCAN+rVV10", "program": "The DFT code and BoltzTraP2 26.3.1", "known_error": "In our tests on 28 metals, its plasma frequencies missed the measured ones by 13% in the median and were mostly too high, most of all in the magnets Fe and FeSn, at 1.7 and 2.6 times the measured."}, "notes": ["BoltzTraP2 interpolated the bands from 1771 irreducible k-points. The sums over the Fermi surface are at 300 K, without spin–orbit coupling. The plasma frequency is Drude's, unscreened. All electrons are taken to have one mean free path λ, which isn't calculated. Correlations that make electrons heavier are left out."], "values": {"plasma_frequency_eV": 5.19, "rms_fermi_velocity_1e5_m_per_s": 8.42, "resistivity_times_mean_free_path_1e-16_ohm_m2": 16.8, "lowest_plasma_frequency_eV": 2.78, "highest_plasma_frequency_eV": 6.05, "resistivity_times_mean_free_path_along_best_axis_1e-16_ohm_m2": 12.8, "resistivity_times_mean_free_path_along_worst_axis_1e-16_ohm_m2": 43.3}, "structure": {"cell": {"a": 4.363, "c": 9.632}, "sites": [["Y", "2g", 0, 0.5, 0.2428], ["Au", "1a", 0, 0, 0], ["Sb", "1c", 0.5, 0.5, 0.5], ["Sb", "1d", 0, 0, 0.5], ["Sb", "2g", 0, 0.5, 0.8379]], "relaxed_in": "r²SCAN+rVV10", "starting_structure": "a guess, made by putting other elements into a known structure and scaling its cell"}, "ground_state": {"method": "r²SCAN+rVV10", "program": "dft", "energy_above_hull_meV_per_atom": 40, "magnetic_order": "none"}, "notes_on_the_results": {"notes": ["The plasma frequency is 6.05 eV in the ab plane and 2.78 along c, with a root mean square of 5.19. On their own k-mesh, these sums have 0.38 states per eV and atom at the Fermi level.", "The resistivity times λ is 12.8 × 10⁻¹⁶ Ω m² in the ab plane and 43.3 along c, with a harmonic mean of 16.8."]}, "run_times": {"this_property": ["r²SCAN+rVV10 single point with band energies (7 atoms, 256 k-points, bands at 50 k-points): 26 s on 4 vCPUs (AMD EPYC).", "r²SCAN+rVV10 single point with band energies, 8 runs (7 atoms, 256 k-points): from 12 s (bands at 126 k-points) to 46 s (bands at 1,771 k-points) on 16 vCPUs (AMD EPYC), summing to 2.7 min.", "BoltzTraP2, band interpolation and Boltzmann transport, 5 runs (7 atoms, 5 bands): from 8 s (126 irreducible k-points) to 49 s (1,771 irreducible k-points) on 4 vCPUs (AMD EPYC), summing to 86 s.", "Together these used 50 vCPU-minutes."]}}